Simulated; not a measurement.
{"series": "The size of Mg on a site of Al in crystals with a gap, at the charge 0", "what_changes": "the host", "about": "These values are gathered from the members' own records, and the series may have further members that aren't given here. A pair of members is compared in the methods that have both. The methods disagree on it if two put it in opposite orders, each by more than any stated margin, and it's otherwise too close to tell if one is within that margin. Signs are counted likewise. A percentage is null where the mean size is within the margin. Agreement between methods doesn't show that they're right.", "quantities": [{"quantity": "the relaxation volume, in Å³", "methods_and_checks": ["Plane-wave PAW DFT, from supercells' stresses, with each method on its own lattice. Against measurements, and as a share of their mean size, HSE06 missed the volumes of 12 dopants in Si, Ge, GaAs and diamond by 20% on average, the pressure shifts of 16 levels in Si, Ge, GaAs and InP by 19%, and the traceless dipoles of 6 defects in Si and diamond by 26%, with every clear sign right. Most of those levels' shifts are largely the band's own. No other host was checked, and so no oxide or nitride."], "members": [{"member": "rhombohedral LaAlO3", "HSE06": 7.8, "DD-r²SCAN": 7.6, "HSEsol": 7.2}, {"member": "wurtzite AlN", "HSE06": 5.4, "DD-r²SCAN": 5.4, "r²SCAN": 4.8}, {"member": "α-Al2O3", "HSE06": 5.4, "DD-r²SCAN": 5.4, "HSEsol": 5.1}, {"member": "θ-Al2O3", "HSE06": 6.1, "DD-r²SCAN": 6.1, "HSEsol": 5.7}], "agreement": {"margin": 0.7, "all methods": {"on_each_member's_sign": {"agree": 4, "disagree": 0}, "on_each_pair's_order": {"agree": 3, "disagree": 0, "too_close_to_tell": 3}}, "DD-r²SCAN against HSE06": {"on_each_member's_sign": {"agree": 4, "disagree": 0}, "on_each_pair's_order": {"agree": 3, "disagree": 0, "too_close_to_tell": 3}, "mean_difference": -0.05, "mean_absolute_difference_as_percent_of_the_mean_size": 0.8, "mean_absolute_difference_in_changes_between_members_as_percent_of_their_mean_size": 7.6}, "HSEsol against HSE06": {"on_each_member's_sign": {"agree": 3, "disagree": 0}, "on_each_pair's_order": {"agree": 2, "disagree": 0, "too_close_to_tell": 1}, "mean_difference": -0.433, "mean_absolute_difference_as_percent_of_the_mean_size": 6.7, "mean_absolute_difference_in_changes_between_members_as_percent_of_their_mean_size": 12.5}}}]}